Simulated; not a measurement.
{"series": "On bare monoclinic WO₃(001), a reagent hands one Cl to one W atom, while the rest of it bonds to an O atom", "what_changes": "the reagent", "about": "These values are gathered from the members' own records, and the series may have further members that aren't given here. A pair of members is compared in the methods that have both. The methods disagree on it if two put it in opposite orders, each by more than any stated margin, and it's otherwise too close to tell if one is within that margin. Signs are counted likewise. A percentage is null where the mean size is within the margin. Agreement between methods doesn't show that they're right.", "quantities": [{"quantity": "the barrier from the lowest earlier minimum on the surface to the saddle, in eV", "methods_and_checks": ["A model of a step in thermal atomic layer etching. Materials and reagents are varied systematically, so this pair needn't be a known or workable etch. A star marks what is bound to the surface. Each gas is the one written molecule, though some would condense or form dimers, as those of Al and Ga do strongly. Plane-wave PAW DFT on slabs in the DFT code, with no zero-point terms. A learned potential proposed the structures, r²SCAN+rVV10 converged them, and any other method is a single point on those. This sort of step hasn't been checked against measurements on surfaces. RPBE has no dispersion term, so can put a state that dispersion binds, as it does a large adsorbed molecule, far too high. The methods' agreement is therefore also counted without it. A search with twice the effort and another seed led DFT to a highest saddle or a product over 0.1 eV lower in 8 of 28 repeated cases (by up to 1.19 eV), and to another sort of outcome in 3. On bare oxides alone, it found a lower one in 4 of 7. Products in which the halogen has also taken the site of one of the surface's O weren't sought, so the series leave out the few that turned up. "], "members": [{"member": "CCl₄", "note": "O* + CCl₄ → O–CCl₃* + Cl*. C goes to a terminal O that isn't bonded to that W atom. On its way CCl₃ is held as a cation, with a Bader charge of +0.8. Its path's highest saddle is another motion's."}, {"member": "SOCl₂", "note": "O* + SOCl₂ → O–SOCl* + Cl*. S goes to a terminal O that isn't bonded to that W atom. Other bonds have also changed by the path's end. HSE06-D3(BJ) is less sure here. Its own record lists a doubt.", "r²SCAN+rVV10": 0.8, "HSE06-D3(BJ)": 1.16, "rev-vdW-DF2": 0.72, "RPBE": 1.01, "ωB97M-V": 1.05}, {"member": "SO₂Cl₂", "note": "O* + SO₂Cl₂ → O–SO₂Cl* + Cl*. S goes to a terminal O that isn't bonded to that W atom. HSE06-D3(BJ) is less sure here. Its own record lists a doubt.", "r²SCAN+rVV10": 1.87, "HSE06-D3(BJ)": 2.39, "rev-vdW-DF2": 1.72, "RPBE": 2.08}], "agreement": {"margin": 0.03, "all methods but RPBE": {"on_each_member's_sign": {"agree": 2, "disagree": 0}, "on_each_pair's_order": {"agree": 1, "disagree": 0}}, "all methods": {"on_each_member's_sign": {"agree": 2, "disagree": 0}, "on_each_pair's_order": {"agree": 1, "disagree": 0}}, "HSE06-D3(BJ) against r²SCAN+rVV10": {"on_each_member's_sign": {"agree": 2, "disagree": 0}, "on_each_pair's_order": {"agree": 1, "disagree": 0}, "mean_difference": 0.44, "mean_absolute_difference_as_percent_of_the_mean_size": 33.0, "mean_absolute_difference_in_changes_between_members_as_percent_of_their_mean_size": 15.0}, "rev-vdW-DF2 against r²SCAN+rVV10": {"on_each_member's_sign": {"agree": 2, "disagree": 0}, "on_each_pair's_order": {"agree": 1, "disagree": 0}, "mean_difference": -0.115, "mean_absolute_difference_as_percent_of_the_mean_size": 8.6, "mean_absolute_difference_in_changes_between_members_as_percent_of_their_mean_size": 6.5}, "RPBE against r²SCAN+rVV10": {"on_each_member's_sign": {"agree": 2, "disagree": 0}, "on_each_pair's_order": {"agree": 1, "disagree": 0}, "mean_difference": 0.21, "mean_absolute_difference_as_percent_of_the_mean_size": 15.7, "mean_absolute_difference_in_changes_between_members_as_percent_of_their_mean_size": 0.0}}}, {"quantity": "the largest rise on the whole way from the reactants to the products, any desorption included, in eV", "methods_and_checks": ["A model of a step in thermal atomic layer etching. Materials and reagents are varied systematically, so this pair needn't be a known or workable etch. A star marks what is bound to the surface. Each gas is the one written molecule, though some would condense or form dimers, as those of Al and Ga do strongly. Plane-wave PAW DFT on slabs in the DFT code, with no zero-point terms. A learned potential proposed the structures, r²SCAN+rVV10 converged them, and any other method is a single point on those. This sort of step hasn't been checked against measurements on surfaces. RPBE has no dispersion term, so can put a state that dispersion binds, as it does a large adsorbed molecule, far too high. The methods' agreement is therefore also counted without it. A search with twice the effort and another seed led DFT to a highest saddle or a product over 0.1 eV lower in 8 of 28 repeated cases (by up to 1.19 eV), and to another sort of outcome in 3. On bare oxides alone, it found a lower one in 4 of 7. Products in which the halogen has also taken the site of one of the surface's O weren't sought, so the series leave out the few that turned up. "], "members": [{"member": "CCl₄", "note": "O* + CCl₄ → O–CCl₃* + Cl*. C goes to a terminal O that isn't bonded to that W atom. On its way CCl₃ is held as a cation, with a Bader charge of +0.8. Its path's highest saddle is another motion's."}, {"member": "SOCl₂", "note": "O* + SOCl₂ → O–SOCl* + Cl*. S goes to a terminal O that isn't bonded to that W atom. Other bonds have also changed by the path's end. HSE06-D3(BJ) is less sure here. Its own record lists a doubt.", "r²SCAN+rVV10": 0.8, "HSE06-D3(BJ)": 1.16, "rev-vdW-DF2": 0.72, "RPBE": 1.3, "ωB97M-V": 1.05}, {"member": "SO₂Cl₂", "note": "O* + SO₂Cl₂ → O–SO₂Cl* + Cl*. S goes to a terminal O that isn't bonded to that W atom. HSE06-D3(BJ) is less sure here. Its own record lists a doubt.", "r²SCAN+rVV10": 1.87, "HSE06-D3(BJ)": 2.39, "rev-vdW-DF2": 1.72, "RPBE": 2.41}], "agreement": {"margin": 0.03, "all methods but RPBE": {"on_each_member's_sign": {"agree": 2, "disagree": 0}, "on_each_pair's_order": {"agree": 1, "disagree": 0}}, "all methods": {"on_each_member's_sign": {"agree": 2, "disagree": 0}, "on_each_pair's_order": {"agree": 1, "disagree": 0}}, "HSE06-D3(BJ) against r²SCAN+rVV10": {"on_each_member's_sign": {"agree": 2, "disagree": 0}, "on_each_pair's_order": {"agree": 1, "disagree": 0}, "mean_difference": 0.44, "mean_absolute_difference_as_percent_of_the_mean_size": 33.0, "mean_absolute_difference_in_changes_between_members_as_percent_of_their_mean_size": 15.0}, "rev-vdW-DF2 against r²SCAN+rVV10": {"on_each_member's_sign": {"agree": 2, "disagree": 0}, "on_each_pair's_order": {"agree": 1, "disagree": 0}, "mean_difference": -0.115, "mean_absolute_difference_as_percent_of_the_mean_size": 8.6, "mean_absolute_difference_in_changes_between_members_as_percent_of_their_mean_size": 6.5}, "RPBE against r²SCAN+rVV10": {"on_each_member's_sign": {"agree": 2, "disagree": 0}, "on_each_pair's_order": {"agree": 1, "disagree": 0}, "mean_difference": 0.52, "mean_absolute_difference_as_percent_of_the_mean_size": 39.0, "mean_absolute_difference_in_changes_between_members_as_percent_of_their_mean_size": 3.7}}}, {"quantity": "the saddle's energy from the gas, in eV", "methods_and_checks": ["A model of a step in thermal atomic layer etching. Materials and reagents are varied systematically, so this pair needn't be a known or workable etch. A star marks what is bound to the surface. Each gas is the one written molecule, though some would condense or form dimers, as those of Al and Ga do strongly. Plane-wave PAW DFT on slabs in the DFT code, with no zero-point terms. A learned potential proposed the structures, r²SCAN+rVV10 converged them, and any other method is a single point on those. This sort of step hasn't been checked against measurements on surfaces. RPBE has no dispersion term, so can put a state that dispersion binds, as it does a large adsorbed molecule, far too high. The methods' agreement is therefore also counted without it. A search with twice the effort and another seed led DFT to a highest saddle or a product over 0.1 eV lower in 8 of 28 repeated cases (by up to 1.19 eV), and to another sort of outcome in 3. On bare oxides alone, it found a lower one in 4 of 7. Products in which the halogen has also taken the site of one of the surface's O weren't sought, so the series leave out the few that turned up. "], "members": [{"member": "CCl₄", "note": "O* + CCl₄ → O–CCl₃* + Cl*. C goes to a terminal O that isn't bonded to that W atom. On its way CCl₃ is held as a cation, with a Bader charge of +0.8. Its path's highest saddle is another motion's."}, {"member": "SOCl₂", "note": "O* + SOCl₂ → O–SOCl* + Cl*. S goes to a terminal O that isn't bonded to that W atom. Other bonds have also changed by the path's end. HSE06-D3(BJ) is less sure here. Its own record lists a doubt.", "r²SCAN+rVV10": -0.09, "HSE06-D3(BJ)": 0.26, "rev-vdW-DF2": 0.04, "RPBE": 1.3, "ωB97M-V": 0.07}, {"member": "SO₂Cl₂", "note": "O* + SO₂Cl₂ → O–SO₂Cl* + Cl*. S goes to a terminal O that isn't bonded to that W atom. HSE06-D3(BJ) is less sure here. Its own record lists a doubt.", "r²SCAN+rVV10": 1.05, "HSE06-D3(BJ)": 1.54, "rev-vdW-DF2": 1.11, "RPBE": 2.41}], "agreement": {"margin": 0.03, "all methods but RPBE": {"on_each_member's_sign": {"agree": 1, "disagree": 1}, "on_each_pair's_order": {"agree": 1, "disagree": 0}}, "all methods": {"on_each_member's_sign": {"agree": 1, "disagree": 1}, "on_each_pair's_order": {"agree": 1, "disagree": 0}}, "HSE06-D3(BJ) against r²SCAN+rVV10": {"on_each_member's_sign": {"agree": 1, "disagree": 1}, "on_each_pair's_order": {"agree": 1, "disagree": 0}, "mean_difference": 0.42, "mean_absolute_difference_as_percent_of_the_mean_size": 73.7, "mean_absolute_difference_in_changes_between_members_as_percent_of_their_mean_size": 12.3}, "rev-vdW-DF2 against r²SCAN+rVV10": {"on_each_member's_sign": {"agree": 1, "disagree": 1}, "on_each_pair's_order": {"agree": 1, "disagree": 0}, "mean_difference": 0.095, "mean_absolute_difference_as_percent_of_the_mean_size": 16.7, "mean_absolute_difference_in_changes_between_members_as_percent_of_their_mean_size": 6.1}, "RPBE against r²SCAN+rVV10": {"on_each_member's_sign": {"agree": 1, "disagree": 1}, "on_each_pair's_order": {"agree": 1, "disagree": 0}, "mean_difference": 1.38, "mean_absolute_difference_as_percent_of_the_mean_size": 241.2, "mean_absolute_difference_in_changes_between_members_as_percent_of_their_mean_size": 2.6}}}, {"quantity": "the adsorption energy, in eV", "methods_and_checks": ["A model of a step in thermal atomic layer etching. Materials and reagents are varied systematically, so this pair needn't be a known or workable etch. A star marks what is bound to the surface. Each gas is the one written molecule, though some would condense or form dimers, as those of Al and Ga do strongly. Plane-wave PAW DFT on slabs in the DFT code, with no zero-point terms. A learned potential proposed the structures, r²SCAN+rVV10 converged them, and any other method is a single point on those. This sort of step hasn't been checked against measurements on surfaces. RPBE has no dispersion term, so can put a state that dispersion binds, as it does a large adsorbed molecule, far too high. The methods' agreement is therefore also counted without it. A search with twice the effort and another seed led DFT to a highest saddle or a product over 0.1 eV lower in 8 of 28 repeated cases (by up to 1.19 eV), and to another sort of outcome in 3. On bare oxides alone, it found a lower one in 4 of 7. Products in which the halogen has also taken the site of one of the surface's O weren't sought, so the series leave out the few that turned up. "], "members": [{"member": "CCl₄", "note": "O* + CCl₄ → O–CCl₃* + Cl*. HSE06-D3(BJ) is less sure here. Its own record lists a doubt.", "r²SCAN+rVV10": -0.57, "HSE06-D3(BJ)": -0.6, "rev-vdW-DF2": -0.41, "RPBE": 0.52}, {"member": "SOCl₂", "note": "O* + SOCl₂ → O–SOCl* + Cl*. HSE06-D3(BJ) is less sure here. Its own record lists a doubt.", "r²SCAN+rVV10": -0.89, "HSE06-D3(BJ)": -0.9, "rev-vdW-DF2": -0.67, "RPBE": 0.29, "ωB97M-V": -0.98}, {"member": "SO₂Cl₂", "note": "O* + SO₂Cl₂ → O–SO₂Cl* + Cl*. HSE06-D3(BJ) is less sure here. Its own record lists a doubt.", "r²SCAN+rVV10": -0.82, "HSE06-D3(BJ)": -0.85, "rev-vdW-DF2": -0.61, "RPBE": 0.33}], "agreement": {"margin": 0.03, "all methods but RPBE": {"on_each_member's_sign": {"agree": 3, "disagree": 0}, "on_each_pair's_order": {"agree": 3, "disagree": 0}}, "all methods": {"on_each_member's_sign": {"agree": 0, "disagree": 3}, "on_each_pair's_order": {"agree": 3, "disagree": 0}}, "HSE06-D3(BJ) against r²SCAN+rVV10": {"on_each_member's_sign": {"agree": 3, "disagree": 0}, "on_each_pair's_order": {"agree": 3, "disagree": 0}, "mean_difference": -0.0233, "mean_absolute_difference_as_percent_of_the_mean_size": 3.1, "mean_absolute_difference_in_changes_between_members_as_percent_of_their_mean_size": 6.3}, "rev-vdW-DF2 against r²SCAN+rVV10": {"on_each_member's_sign": {"agree": 3, "disagree": 0}, "on_each_pair's_order": {"agree": 3, "disagree": 0}, "mean_difference": 0.197, "mean_absolute_difference_as_percent_of_the_mean_size": 25.9, "mean_absolute_difference_in_changes_between_members_as_percent_of_their_mean_size": 18.7}, "RPBE against r²SCAN+rVV10": {"on_each_member's_sign": {"agree": 0, "disagree": 3}, "on_each_pair's_order": {"agree": 3, "disagree": 0}, "mean_difference": 1.14, "mean_absolute_difference_as_percent_of_the_mean_size": 150.0, "mean_absolute_difference_in_changes_between_members_as_percent_of_their_mean_size": 28.1}}}, {"quantity": "the reaction energy, in eV", "methods_and_checks": ["A model of a step in thermal atomic layer etching. Materials and reagents are varied systematically, so this pair needn't be a known or workable etch. A star marks what is bound to the surface. Each gas is the one written molecule, though some would condense or form dimers, as those of Al and Ga do strongly. Plane-wave PAW DFT on slabs in the DFT code, with no zero-point terms. A learned potential proposed the structures, r²SCAN+rVV10 converged them, and any other method is a single point on those. This sort of step hasn't been checked against measurements on surfaces. RPBE has no dispersion term, so can put a state that dispersion binds, as it does a large adsorbed molecule, far too high. The methods' agreement is therefore also counted without it. A search with twice the effort and another seed led DFT to a highest saddle or a product over 0.1 eV lower in 8 of 28 repeated cases (by up to 1.19 eV), and to another sort of outcome in 3. On bare oxides alone, it found a lower one in 4 of 7. Products in which the halogen has also taken the site of one of the surface's O weren't sought, so the series leave out the few that turned up. "], "members": [{"member": "CCl₄", "note": "O* + CCl₄ → O–CCl₃* + Cl*. HSE06-D3(BJ) is less sure here. It's to the lowest product that was found, and not the path's own. Its own record lists a doubt.", "r²SCAN+rVV10": -1.08, "HSE06-D3(BJ)": -0.71, "rev-vdW-DF2": -0.77, "RPBE": 0.81}, {"member": "SOCl₂", "note": "O* + SOCl₂ → O–SOCl* + Cl*. HSE06-D3(BJ) is less sure here. It's to the lowest product that was found, and not the path's own. Its own record lists a doubt.", "r²SCAN+rVV10": -1.11, "HSE06-D3(BJ)": -0.69, "rev-vdW-DF2": -0.68, "RPBE": 1.0, "ωB97M-V": -1.09}, {"member": "SO₂Cl₂", "note": "O* + SO₂Cl₂ → O–SO₂Cl* + Cl*. HSE06-D3(BJ) is less sure here. Its own record lists a doubt.", "r²SCAN+rVV10": -1.22, "HSE06-D3(BJ)": -0.83, "rev-vdW-DF2": -0.77, "RPBE": 0.87}], "agreement": {"margin": 0.03, "all methods but RPBE": {"on_each_member's_sign": {"agree": 3, "disagree": 0}, "on_each_pair's_order": {"agree": 1, "disagree": 0, "too_close_to_tell": 2}}, "all methods": {"on_each_member's_sign": {"agree": 0, "disagree": 3}, "on_each_pair's_order": {"agree": 1, "disagree": 1, "too_close_to_tell": 1}}, "HSE06-D3(BJ) against r²SCAN+rVV10": {"on_each_member's_sign": {"agree": 3, "disagree": 0}, "on_each_pair's_order": {"agree": 2, "disagree": 0, "too_close_to_tell": 1}, "mean_difference": 0.393, "mean_absolute_difference_as_percent_of_the_mean_size": 34.6, "mean_absolute_difference_in_changes_between_members_as_percent_of_their_mean_size": 35.7}, "rev-vdW-DF2 against r²SCAN+rVV10": {"on_each_member's_sign": {"agree": 3, "disagree": 0}, "on_each_pair's_order": {"agree": 1, "disagree": 0, "too_close_to_tell": 2}, "mean_difference": 0.397, "mean_absolute_difference_as_percent_of_the_mean_size": 34.9, "mean_absolute_difference_in_changes_between_members_as_percent_of_their_mean_size": 100.0}, "RPBE against r²SCAN+rVV10": {"on_each_member's_sign": {"agree": 0, "disagree": 3}, "on_each_pair's_order": {"agree": 1, "disagree": 1, "too_close_to_tell": 1}, "mean_difference": 2.03, "mean_absolute_difference_as_percent_of_the_mean_size": 178.6, "mean_absolute_difference_in_changes_between_members_as_percent_of_their_mean_size": 157.1}}}]}